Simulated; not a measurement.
{"material": "Pbca HfO₂(010) on Fm-3m SrTe(100)", "family": "junctions of semiconductors and insulators", "design": {"substrate": "SrTe", "film": "HfO2 Pbca", "fit": 1}, "method": "One abrupt interface between two stoichiometric slabs in vacuum, at 0 K, with the film strained to the substrate. Indices are on the axes of each space group's standard setting. Each crystal was relaxed beforehand in r²SCAN+rVV10 in VASP. The learned potential PET-MAD ranked its faces and endings, and with D3 chose the arrangement, and but for magnetic metals and some other magnets set the film's thinning and inner displacements and each slab's far face, which DFT holds as they are. r²SCAN+rVV10 in our DFT code (PAW, 480 eV, dipole correction) relaxed up to 6 Å on each side of the interface, and the same atoms of each slab alone, for up to three pairs of endings. The values are those of the pair with the highest work of separation less the cost of its two cuts, which is the potential's less what the bare slabs gain in DFT. Band edges are those of the unstrained bulk crystals in HSE06, plus any spin–orbit shift from r²SCAN in VASP, lined up by the atoms' potentials in each slab's middle, and followed to the interface along any field there.", "check_against_measurements": {"summary": "The valence offsets were compared with published measurements on 103 pairs, whatever face was measured, and the conduction offsets on 40, many of them derived from measured gaps. They were 0.91 and 0.93 eV off (root mean square). Half of the valence offsets were within 0.38 eV, but 19 missed by over 1 eV, and the worst by 3.9 eV. Sorted afterwards, those with a face that is said to be made neutral by a partly filled plane, or with a warning of a field, did no better than predicting no change, and those with a gap of over 6 eV were about 1.2 eV off. The work and the dipole are unchecked. About a fifth of the library was added after this comparison: most of its magnets, ordered alloys and semimetals, every crystal of over 24 atoms, and those with Pr, Nd or a noble gas.", "properties": {"valence offset": {"bar": "missed, with a mean error in a change of 0.92 eV, against a bar of 0.35 and 1.76 for predicting no change", "least_change_taken_as_resolved": "0.95 eV"}, "conduction offset": {"bar": "missed, with a mean error in a change of 0.70 eV, against a bar of 0.35 and 1.42 for predicting no change", "least_change_taken_as_resolved": "0.95 eV"}}}, "known_limit": "Our DFT code often warns that a k-mesh, which is shifted off Γ, lacks the crystal's symmetry. For 107 bulk crystals with that warning, the HSE06 gaps were within 0.1 eV of VASP's. Its effect on the slabs is untested.", "warnings": ["Nothing tests how far the two crystals would react in time, or whether this interface could be grown. Other faces, endings or oxygen contents can give very different values."], "caution": "Some of these results are doubtful; see the notes after them.", "substrate": {"formula": "SrTe", "space_group": "Fm-3m", "lattice_lengths_A": [6.679, 6.679, 6.679], "face": "(100)", "cells_in_the_ending": 1, "outer_planes_before_relaxing": "SrTe, SrTe at 3.3 Å", "on_the_relaxed_bare_face": "each element's outermost atom lies at a depth of 0.0 Å for Te and 0.1 Å for Sr", "hse06_gap_eV": 2.2, "r2scan_rvv10_gap_without_spin_orbit_coupling_eV": 2.1, "spin_orbit_coupling_included": true, "bare_ionisation_energy_eV": 4.62, "bare_electron_affinity_eV": 2.42}, "film": {"formula": "HfO2", "space_group": "Pbca", "lattice_lengths_A": [5.037, 9.968, 5.214], "face": "(010)", "cells_in_the_ending": 1, "outer_planes_before_relaxing": "O₂, Hf₂ at 0.9 Å, O₂ at 1.8 Å, O₂ at 2.3 Å", "on_the_relaxed_bare_face": "each element's outermost atom lies at a depth of 0.0 Å for O and 1.0 Å for Hf", "note": "The lattice lengths are the unstrained crystal's, and the bare levels the strained film's.", "hse06_gap_eV": 6.01, "r2scan_rvv10_gap_without_spin_orbit_coupling_eV": 4.88, "spin_orbit_coupling_included": true, "bare_ionisation_energy_eV": 8.96, "bare_electron_affinity_eV": 2.95}, "fit": "4 cells of HfO₂(010) on 5 of SrTe(100), with [001] along [01-3], in 111.5 Å² and 252 atoms; the film is strained by +4.8% and +1.3% in the plane and −2.5% along its normal", "values": {"valence_offset_eV": -3.21, "conduction_offset_eV": 0.61, "work_of_separation_J_per_m2": 0.89, "shortest_distance_across_A": 2.38, "interface_dipole_eV": 1.14, "alignment": "straddling (type I), with the lower conduction edge in SrTe and the higher valence edge in SrTe"}, "standard_errors": {}, "definitions": {"valence_offset_eV": "The film's valence edge less the substrate's.", "conduction_offset_eV": "The film's conduction edge less the substrate's.", "work_of_separation_J_per_m2": "The energy to part the interface into two relaxed slabs, with the film still strained.", "shortest_distance_across_A": "The shortest distance between an atom of the substrate and one of the film.", "interface_dipole_eV": "How far joining raises the film's levels against the substrate's, from where a common vacuum level puts them."}, "search": ["the learned potential PET-MAD, with D3's dispersion, relaxed 32 placings, and has a work of separation of 0.94 J/m² for this one", "SrTe ends, before relaxing and in one cell of its face, in SrTe, SrTe at 3.3 Å", "HfO₂ ends, before relaxing and in one cell of its face, in O₂, Hf₂ at 0.9 Å, O₂ at 1.8 Å, O₂ at 2.3 Å"], "other_endings": [], "bonding": "shortest distance across 2.38 Å (O–Sr, the film's atom first); contacts within 1.17 times their covalent radii and 0.7 Å of both atoms' shortest: O–Sr 7.2 per nm² at 2.38–2.57 Å, Hf–Te 4.5 per nm² at 2.85–3.39 Å", "structure": {"cell_A": [[4.723, 9.446, 0.0], [-9.446, 4.723, 0.0], [0.0, 0.0, 51.2]], "symbols": "Sr Te Sr Te Sr Te Sr Te Sr Te Sr Te Sr Te Sr Te Sr Te Sr Te Sr Te Sr Te Sr Te Sr Te Sr Te Sr Te Sr Te Sr Te Sr Te Sr Te Sr Te Sr Te Sr Te Sr Te Sr Te Sr Te Sr Te Sr Te Sr Te Sr Te O O Hf Hf O O O O Hf Hf O O O O Hf Hf O O O O Hf Hf O O O O Hf Hf O O O O Hf Hf O O O O Hf Hf O O O O Hf Hf O O O O Hf Hf O O O O Hf Hf O O O O Hf Hf O O O O Hf Hf O O O O Hf Hf O O O O Hf Hf O O O O Hf Hf O O O O Hf Hf O O O O Hf Hf O O O O Hf Hf O O O O Hf Hf O O O O Hf Hf O O O O Hf Hf O O O O Hf Hf O O O O Hf Hf O O O O Hf Hf O O O O Hf Hf O O O O Hf Hf O O O O Hf Hf O O O O Hf Hf O O O O Hf Hf O O O O Hf Hf O O O O Hf Hf O O O O Hf Hf O O", "substrate_atoms": 60, "positions_from_the_learned_potential_A": [[-2.36, 7.09, 6.85], [-4.72, 4.73, 6.72], [-4.72, 4.73, 10.06], [-2.36, 7.09, 10.1], [-2.36, 7.08, 13.41], [-4.72, 4.72, 13.41], [-4.72, 4.72, 16.75], [-2.36, 7.08, 16.75], [-2.38, 7.05, 20.1], [-4.78, 4.69, 20.03], [-4.86, 4.5, 23.37], [-2.51, 6.74, 23.27], [-2.36, 11.81, 6.85], [-4.72, 9.45, 6.72], [-4.72, 9.45, 10.06], [-2.36, 11.81, 10.1], [-2.36, 11.81, 13.41], [-4.72, 9.45, 13.41], [-4.72, 9.45, 16.75], [-2.36, 11.81, 16.75], [-2.4, 11.74, 20.12], [-4.77, 9.42, 20.06], [-4.76, 9.33, 23.5], [-2.47, 11.61, 23.38], [-7.08, 7.09, 6.85], [-9.44, 4.73, 6.72], [-9.44, 4.73, 10.06], [-7.08, 7.09, 10.1], [-7.08, 7.08, 13.41], [-9.45, 4.72, 13.41], [0.0, 0.0, 16.75], [-7.08, 7.08, 16.75], [-7.07, 7.09, 20.14], [-9.41, 4.76, 20.05], [-9.34, 4.81, 23.44], [-7.06, 7.13, 23.84], [2.37, 7.09, 6.85], [0.0, 4.73, 6.72], [0.01, 4.73, 10.06], [2.36, 7.09, 10.1], [2.36, 7.08, 13.41], [0.0, 4.72, 13.41], [0.0, 4.72, 16.75], [2.36, 7.08, 16.75], [2.38, 7.15, 20.13], [0.07, 4.75, 19.99], [0.25, 5.0, 23.3], [2.39, 7.38, 23.41], [-2.36, 2.36, 6.85], [0.0, 9.45, 6.72], [0.01, 9.45, 10.06], [-2.36, 2.37, 10.1], [-2.36, 2.36, 13.41], [0.0, 9.45, 13.41], [0.0, 9.45, 16.75], [-2.36, 2.36, 16.75], [-2.35, 2.38, 20.06], [-0.01, 9.45, 20.06], [-0.16, 9.38, 23.5], [-2.02, 2.8, 23.21], [-4.77, 12.33, 44.48], [2.01, 8.18, 44.48], [3.15, 6.93, 43.44], [1.63, 9.81, 43.44], [1.2, 5.9, 42.7], [-1.07, 7.27, 42.7], [2.51, 8.34, 42.03], [-4.6, 11.84, 42.03], [0.59, 7.51, 41.26], [2.0, 4.42, 41.26], [-0.78, 6.29, 40.33], [2.16, 6.26, 40.33], [3.39, 8.62, 39.52], [0.43, 8.61, 39.52], [3.17, 6.73, 38.6], [1.81, 9.92, 38.6], [-5.85, 9.46, 37.74], [1.3, 6.05, 37.74], [0.14, 9.58, 37.26], [2.44, 8.26, 37.25], [0.57, 7.59, 36.39], [1.93, 4.4, 36.39], [0.36, 5.7, 35.47], [-6.14, 10.42, 35.47], [-4.96, 12.78, 34.67], [1.54, 8.06, 34.67], [3.11, 6.76, 33.74], [1.75, 9.95, 33.74], [1.26, 5.9, 32.88], [-1.04, 7.22, 32.88], [2.49, 8.41, 32.39], [-4.66, 11.82, 32.39], [0.63, 7.56, 31.53], [1.99, 4.37, 31.53], [-0.77, 6.31, 30.5], [2.19, 6.25, 30.6], [3.39, 8.57, 29.75], [0.49, 8.63, 29.85], [3.18, 6.66, 28.92], [1.86, 9.89, 28.92], [-5.74, 9.33, 28.12], [1.46, 5.86, 27.97], [0.21, 9.85, 27.74], [2.45, 8.17, 27.44], [0.82, 7.33, 26.47], [2.02, 4.33, 26.65], [0.72, 5.54, 25.61], [-5.85, 9.92, 25.69], [-7.13, 7.61, 44.48], [-0.35, 3.46, 44.48], [0.79, 2.21, 43.44], [-0.73, 5.08, 43.44], [-1.16, 1.18, 42.7], [-3.43, 2.54, 42.7], [0.14, 3.62, 42.03], [-6.96, 7.12, 42.03], [-1.77, 2.79, 41.26], [4.36, 9.15, 41.26], [1.59, 11.01, 40.33], [-0.2, 1.53, 40.33], [1.03, 3.89, 39.52], [-1.93, 3.89, 39.52], [0.81, 2.01, 38.6], [-0.55, 5.19, 38.6], [-8.21, 4.73, 37.74], [-1.06, 1.32, 37.74], [-2.22, 4.86, 37.26], [0.08, 3.54, 37.25], [-1.79, 2.86, 36.39], [4.29, 9.12, 36.39], [2.72, 10.42, 35.47], [-8.5, 5.69, 35.47], [-7.32, 8.06, 34.67], [-0.82, 3.34, 34.67], [0.75, 2.04, 33.74], [-0.61, 5.22, 33.74], [-1.1, 1.18, 32.88], [-3.4, 2.5, 32.88], [0.12, 3.68, 32.39], [-7.03, 7.1, 32.39], [-1.73, 2.83, 31.53], [4.35, 9.09, 31.53], [-3.18, 1.64, 30.5], [-0.32, 1.51, 30.51], [0.97, 3.89, 29.83], [-1.96, 3.95, 29.73], [0.73, 2.12, 28.83], [-0.59, 5.18, 28.74], [-8.24, 4.82, 28.15], [-1.2, 1.25, 27.83], [-2.25, 5.29, 27.45], [0.08, 3.55, 27.46], [-2.18, 2.12, 25.98], [4.39, 9.03, 26.86], [3.41, 9.94, 25.38], [-8.21, 4.52, 25.64], [-0.05, 9.97, 44.48], [-2.71, 10.54, 44.48], [-1.57, 9.3, 43.44], [-3.09, 12.17, 43.44], [-3.52, 8.26, 42.7], [-5.79, 9.63, 42.7], [-2.22, 10.7, 42.03], [0.12, 9.48, 42.03], [-4.13, 9.87, 41.26], [-2.72, 6.79, 41.26], [-5.5, 8.65, 40.33], [-2.56, 8.62, 40.33], [-1.33, 10.98, 39.52], [-4.29, 10.97, 39.52], [-1.55, 9.09, 38.6], [-2.91, 12.28, 38.6], [-1.12, 7.1, 37.74], [-3.42, 8.41, 37.74], [-4.58, 11.94, 37.26], [-2.28, 10.63, 37.25], [-4.15, 9.95, 36.39], [-2.79, 6.76, 36.39], [-4.36, 8.06, 35.47], [-1.41, 8.06, 35.47], [-0.23, 10.42, 34.67], [-3.18, 10.42, 34.67], [-1.61, 9.12, 33.74], [-2.97, 12.31, 33.74], [-3.47, 8.27, 32.88], [-5.76, 9.58, 32.88], [-2.24, 10.77, 32.39], [0.06, 9.46, 32.39], [-4.09, 9.92, 31.53], [-2.73, 6.73, 31.53], [-5.46, 8.6, 30.63], [-2.5, 8.62, 30.59], [-1.44, 10.97, 29.83], [-4.33, 10.95, 29.79], [-1.41, 9.08, 28.91], [-2.91, 12.24, 28.98], [-0.75, 7.23, 27.87], [-3.22, 8.26, 27.99], [-4.55, 11.86, 27.52], [-2.26, 10.62, 27.41], [-4.17, 9.82, 26.87], [-2.38, 7.13, 26.4], [-3.59, 8.52, 25.53], [-0.77, 8.07, 25.55], [-2.41, 5.25, 44.48], [-5.07, 5.82, 44.48], [-3.94, 4.57, 43.44], [-5.45, 7.44, 43.44], [-5.88, 3.54, 42.7], [-8.15, 4.9, 42.7], [-4.58, 5.98, 42.03], [-2.24, 4.76, 42.03], [-6.49, 5.15, 41.26], [-0.36, 11.51, 41.26], [-3.14, 13.37, 40.33], [-4.92, 3.89, 40.33], [-3.7, 6.26, 39.52], [-6.65, 6.25, 39.52], [-3.91, 4.37, 38.6], [-5.27, 7.56, 38.6], [-3.48, 2.37, 37.74], [-5.78, 3.68, 37.74], [-6.94, 7.22, 37.26], [-4.65, 5.9, 37.25], [-6.51, 5.23, 36.39], [-0.43, 11.48, 36.39], [-2.0, 12.79, 35.47], [-3.77, 3.33, 35.47], [-2.59, 5.69, 34.67], [-5.54, 5.7, 34.67], [-3.97, 4.4, 33.74], [-5.33, 7.58, 33.74], [-5.83, 3.54, 32.88], [-8.12, 4.86, 32.88], [-4.6, 6.05, 32.39], [-2.3, 4.73, 32.39], [-6.45, 5.19, 31.53], [-0.37, 11.45, 31.53], [-3.15, 13.34, 30.63], [-4.93, 3.89, 30.51], [-3.77, 6.26, 29.84], [-6.74, 6.31, 29.83], [-3.84, 4.45, 28.76], [-5.27, 7.41, 28.95], [-3.46, 2.74, 27.56], [-5.95, 3.61, 28.04], [-7.02, 7.14, 27.41], [-4.78, 5.9, 27.54], [-6.58, 5.13, 26.72], [-0.53, 11.57, 26.66], [-5.41, 3.91, 25.61], [0.82, 10.87, 25.34]], "relaxed_positions_A": [[-2.36, 7.09, 6.85], [-4.72, 4.73, 6.72], [-4.72, 4.73, 10.06], [-2.36, 7.09, 10.1], [-2.36, 7.08, 13.41], [-4.72, 4.72, 13.41], [-4.72, 4.72, 16.75], [-2.36, 7.08, 16.75], [-2.38, 7.05, 20.07], [-4.79, 4.69, 20.05], [-4.85, 4.49, 23.37], [-2.51, 6.72, 23.28], [-2.36, 11.81, 6.85], [-4.72, 9.45, 6.72], [-4.72, 9.45, 10.06], [-2.36, 11.81, 10.1], [-2.36, 11.81, 13.41], [-4.72, 9.45, 13.41], [-4.72, 9.45, 16.75], [-2.36, 11.81, 16.75], [-2.4, 11.74, 20.12], [-4.77, 9.42, 20.11], [-4.76, 9.32, 23.52], [-2.47, 11.57, 23.48], [-7.08, 7.09, 6.85], [-9.44, 4.73, 6.72], [-9.44, 4.73, 10.06], [-7.08, 7.09, 10.1], [-7.08, 7.08, 13.41], [-9.45, 4.72, 13.41], [0.0, 0.0, 16.75], [-7.08, 7.08, 16.75], [-7.08, 7.09, 20.06], [-9.4, 4.75, 20.09], [-9.32, 4.8, 23.46], [-7.07, 7.12, 23.99], [2.37, 7.09, 6.85], [0.0, 4.73, 6.72], [0.01, 4.73, 10.06], [2.36, 7.09, 10.1], [2.36, 7.08, 13.41], [0.0, 4.72, 13.41], [0.0, 4.72, 16.75], [2.36, 7.08, 16.75], [2.38, 7.15, 20.12], [0.07, 4.75, 20.02], [0.25, 5.0, 23.31], [2.39, 7.4, 23.49], [-2.36, 2.36, 6.85], [0.0, 9.45, 6.72], [0.01, 9.45, 10.06], [-2.36, 2.37, 10.1], [-2.36, 2.36, 13.41], [0.0, 9.45, 13.41], [0.0, 9.45, 16.75], [-2.36, 2.36, 16.75], [-2.35, 2.37, 20.02], [-0.01, 9.45, 20.1], [-0.16, 9.37, 23.5], [-2.01, 2.79, 23.2], [-4.78, 12.34, 44.47], [2.0, 8.19, 44.47], [3.14, 6.94, 43.43], [1.63, 9.81, 43.43], [1.2, 5.9, 42.69], [-1.07, 7.27, 42.7], [2.5, 8.35, 42.03], [-4.61, 11.84, 42.02], [0.59, 7.52, 41.26], [1.99, 4.43, 41.25], [-0.78, 6.29, 40.33], [2.16, 6.26, 40.32], [3.38, 8.62, 39.52], [0.43, 8.61, 39.52], [3.17, 6.73, 38.6], [1.81, 9.92, 38.6], [-5.85, 9.46, 37.73], [1.3, 6.05, 37.73], [0.14, 9.59, 37.25], [2.43, 8.27, 37.25], [0.57, 7.59, 36.38], [1.93, 4.4, 36.38], [0.35, 5.71, 35.46], [-6.14, 10.42, 35.46], [-4.96, 12.78, 34.66], [1.54, 8.07, 34.66], [3.11, 6.76, 33.74], [1.75, 9.95, 33.74], [1.25, 5.91, 32.87], [-1.04, 7.22, 32.87], [2.48, 8.41, 32.39], [-4.67, 11.82, 32.39], [0.63, 7.56, 31.52], [1.99, 4.37, 31.52], [-0.76, 6.31, 30.52], [2.2, 6.26, 30.61], [3.4, 8.57, 29.76], [0.5, 8.63, 29.85], [3.17, 6.66, 28.92], [1.85, 9.9, 28.91], [-5.76, 9.34, 28.13], [1.45, 5.88, 27.98], [0.2, 9.87, 27.76], [2.44, 8.19, 27.46], [0.83, 7.32, 26.45], [2.03, 4.33, 26.65], [0.69, 5.53, 25.63], [-5.86, 9.94, 25.72], [-7.14, 7.62, 44.47], [-0.36, 3.46, 44.47], [0.78, 2.22, 43.43], [-0.73, 5.09, 43.43], [-1.17, 1.18, 42.69], [-3.44, 2.55, 42.7], [0.14, 3.62, 42.03], [-6.97, 7.12, 42.02], [-1.77, 2.79, 41.26], [4.36, 9.15, 41.25], [1.58, 11.01, 40.33], [-0.21, 1.54, 40.32], [1.02, 3.9, 39.52], [-1.93, 3.89, 39.52], [0.8, 2.01, 38.6], [-0.55, 5.2, 38.6], [-8.21, 4.74, 37.73], [-1.06, 1.33, 37.73], [-2.22, 4.86, 37.25], [0.07, 3.55, 37.25], [-1.8, 2.87, 36.38], [4.29, 9.13, 36.38], [2.72, 10.43, 35.46], [-8.5, 5.7, 35.46], [-7.32, 8.06, 34.66], [-0.83, 3.34, 34.66], [0.74, 2.04, 33.74], [-0.61, 5.23, 33.74], [-1.11, 1.19, 32.87], [-3.41, 2.5, 32.87], [0.12, 3.69, 32.39], [-7.03, 7.1, 32.39], [-1.74, 2.84, 31.52], [4.35, 9.09, 31.52], [-3.17, 1.63, 30.51], [-0.3, 1.52, 30.53], [0.99, 3.89, 29.83], [-1.95, 3.95, 29.74], [0.71, 2.12, 28.83], [-0.59, 5.19, 28.73], [-8.23, 4.83, 28.17], [-1.19, 1.26, 27.86], [-2.25, 5.29, 27.47], [0.07, 3.56, 27.48], [-2.18, 2.12, 25.96], [4.39, 9.03, 26.88], [3.46, 9.98, 25.4], [-8.2, 4.45, 25.68], [-0.05, 9.98, 44.47], [-2.72, 10.55, 44.47], [-1.58, 9.3, 43.43], [-3.09, 12.17, 43.43], [-3.53, 8.27, 42.69], [-5.8, 9.63, 42.7], [-2.22, 10.71, 42.03], [0.12, 9.48, 42.02], [-4.14, 9.88, 41.26], [-2.73, 6.79, 41.25], [-5.5, 8.65, 40.33], [-2.57, 8.62, 40.32], [-1.34, 10.98, 39.52], [-4.3, 10.98, 39.52], [-1.56, 9.09, 38.6], [-2.92, 12.28, 38.6], [-1.13, 7.1, 37.73], [-3.42, 8.41, 37.73], [-4.58, 11.95, 37.25], [-2.29, 10.63, 37.25], [-4.16, 9.95, 36.38], [-2.8, 6.76, 36.38], [-4.37, 8.07, 35.46], [-1.42, 8.06, 35.46], [-0.24, 10.42, 34.66], [-3.19, 10.43, 34.66], [-1.62, 9.13, 33.74], [-2.98, 12.31, 33.74], [-3.47, 8.27, 32.87], [-5.77, 9.59, 32.87], [-2.24, 10.77, 32.39], [0.05, 9.46, 32.39], [-4.1, 9.92, 31.52], [-2.74, 6.73, 31.52], [-5.45, 8.6, 30.65], [-2.48, 8.62, 30.61], [-1.43, 10.97, 29.84], [-4.32, 10.94, 29.8], [-1.42, 9.08, 28.9], [-2.9, 12.25, 28.97], [-0.76, 7.24, 27.88], [-3.24, 8.28, 28.02], [-4.56, 11.87, 27.54], [-2.27, 10.64, 27.43], [-4.17, 9.84, 26.88], [-2.39, 7.14, 26.4], [-3.61, 8.52, 25.55], [-0.79, 8.09, 25.58], [-2.42, 5.25, 44.47], [-5.08, 5.83, 44.47], [-3.94, 4.58, 43.43], [-5.46, 7.45, 43.43], [-5.89, 3.54, 42.69], [-8.16, 4.91, 42.7], [-4.58, 5.99, 42.03], [-2.24, 4.76, 42.02], [-6.5, 5.16, 41.26], [-0.37, 11.51, 41.25], [-3.14, 13.37, 40.33], [-4.93, 3.9, 40.32], [-3.7, 6.26, 39.52], [-6.66, 6.25, 39.52], [-3.92, 4.37, 38.6], [-5.28, 7.56, 38.6], [-3.49, 2.38, 37.73], [-5.79, 3.69, 37.73], [-6.95, 7.22, 37.25], [-4.65, 5.91, 37.25], [-6.52, 5.23, 36.38], [-0.44, 11.49, 36.38], [-2.01, 12.79, 35.46], [-3.78, 3.34, 35.46], [-2.6, 5.7, 34.66], [-5.55, 5.7, 34.66], [-3.98, 4.4, 33.74], [-5.34, 7.59, 33.74], [-5.83, 3.55, 32.87], [-8.13, 4.86, 32.87], [-4.6, 6.05, 32.39], [-2.31, 4.74, 32.39], [-6.46, 5.2, 31.52], [-0.38, 11.46, 31.52], [-3.15, 13.33, 30.64], [-4.92, 3.89, 30.53], [-3.76, 6.26, 29.85], [-6.72, 6.3, 29.84], [-3.84, 4.45, 28.75], [-5.27, 7.42, 28.94], [-3.45, 2.75, 27.55], [-5.94, 3.61, 28.04], [-7.02, 7.15, 27.46], [-4.78, 5.91, 27.55], [-6.58, 5.14, 26.7], [-0.53, 11.58, 26.64], [-5.37, 3.93, 25.62], [0.83, 10.84, 25.36]], "largest_force_eV_per_A": 0.009}, "notes_on_the_results": {"warnings": ["In the slab of HfO₂, the elements' potentials have shifted from the bulk's by amounts that differ by 0.26 eV, and their mean places its edges.", "The joined cell has rearranged, moving an atom of O in HfO₂ by 2.0 Å, and another search could end elsewhere."]}, "run_times": ["structure search with the learned potential PET-MAD and D3 (252 atoms): 739 s on 16 vCPUs (AMD EPYC).", "r²SCAN+rVV10 potentials and edges of a bulk crystal in our DFT code, 2 runs (2 to 24 atoms): 7 to 12 s each on 16 vCPUs (AMD EPYC, Intel Xeon).", "HSE06 band edges of a bulk crystal in our DFT code (2 atoms): 7 s on 16 vCPUs (AMD EPYC).", "HSE06 band edges of a bulk crystal in our DFT code (24 atoms): 25 s on 60 vCPUs (AMD EPYC).", "r²SCAN+rVV10 relaxation of a slab in our DFT code, 3 runs (60 to 252 atoms): 61 to 3,187 s each on 16 vCPUs (Intel Xeon).", "r²SCAN+rVV10 single point of a slab in our DFT code, 3 runs (60 to 252 atoms): 18 to 380 s each on 16 vCPUs (AMD EPYC)."]}